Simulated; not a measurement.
{"series": "Thermal ALD from Co(acac)2 and SiH4", "what_changes": "the film or its face", "about": "These values are gathered from the members' own records, and the series may have further members that aren't given here. A pair of members is compared in the methods that have both. The methods disagree on it if two put it in opposite orders, each by more than any stated margin, and it's otherwise too close to tell if one is within that margin. Signs are counted likewise. A percentage is null where the mean size is within the margin. Agreement between methods doesn't show that they're right.", "quantities": [{"quantity": "the lowest temperature at which the precursor by itself goes on depositing its metal, or a carbide, nitride, oxide or phosphide of it, in K", "methods_and_checks": ["Our own mean-field simulations of thermal ALD on one face of the film, every 25 °C from 50 to 650 °C, with rate constants from plane-wave DFT: rev-vdW-DF2's structures and vibrations, and each functional's single points. Doses are 10 Pa of the precursor for 2 s and 100 Pa of each co-reactant for 10 s. optB88-vdW is close kin to rev-vdW-DF2, and RPBE has no dispersion, which can give a molecule a false barrier to landing. The model has only the film's own surface and buries free carbon only where a quantity says so, so it can miss the decomposition that ends a real window. It assumes that by-products never return, so that an uphill cycle can run, that a dose of Si or B limits itself, and that just one layer of a compound film can react in a cycle, and mixes freely. It also assumes that H and a co-reactant's own species don't crowd the precursor's, though in DFT's layers they do. Many windows rest on that, so a note gives rev-vdW-DF2's value with shared crowding where it differs. Each cycle has its own list of steps, whose choice can change a carbon-bearing precursor's growth hundreds of times, and decide whether there is any. A full layer can jam, since a step's products need their whole size in it, which can give a false lack of growth. Growth can be very sensitive to those sizes: making one residue 7% smaller cut one cycle's a hundredfold, and giving fragments that differ only in H their own sizes, in place of one, moved some onsets by over 200 K, in several functionals alike. Growth counts as the film's where it's near its composition, the precursor doesn't go on depositing with its residues, and no one foreign solid stays favoured, with over one atom a nm² of its foreign elements on the face, through all the doses (in unlimited growth, the precursor's) of the last cycle, or of most of the last ones where they swing. One usually is after some dose, so a real film may be impure. Growth doesn't count as self-limited where a longer dose of the precursor, or of a co-reactant with Al or Zn, was found to raise the deposit steeply, to several layers. All four functionals put every checked deposition from a halide, a carbonyl or RuO4 too far uphill, by about half of its enthalpy's mean size, so a lack of growth, or etching, may be false even where they agree. This model missed our pass mark against published processes (70% of each outcome right, and temperatures within 50 K, better than guessing their median and 75% in order). So did an earlier version, whose cases guided its changes. It ran at its own doses, on flat faces, and is fitted to no case, but wasn't built blind to any. Growth counted, self-limited or not, at any temperature that the paper tried, unless one foreign solid stayed favoured. The figures are rev-vdW-DF2's. Its new cases are too few for a pass. Of 6 processes that grew the metal, it grew it in 3, but all of those are just old cases with one more dose. In 6 that grew an oxide or a nitride, it grew no metal, but nothing else either. For 7 precursors, its temperatures of decomposition were a mean 219 K from the published ones (42% of the absolute temperature; +162 K with its sign), or 120 K (23%; +40 K) if their carbon can become graphite, against 85 K for guessing their median. Many of the published ones are only upper bounds, and one is disputed. On the old cases, which are no test of the changes, it grew the metal in 19 of the 24 that did (RPBE in 4, and rev-vdW-DF2 in 2 if every adsorbate crowds every other), and wrongly in 3 of the 11 that didn't. It was off by 78 K (16%; +58 K) in 18 lowest reported temperatures of growth, against 47 K for guessing, and by 267 K (50%; +255 K) in 8 of decomposition, or 126 K (24%; +37 K) with graphite, against 86 K. Temperatures outside 50 to 650 °C count as those ends, and without graphite 9 of the 15 precursors didn't decompose below 650 °C. Most of the processes that grew the metal burn the ligands of Ru, Rh or Ir, and none confirms the model's growth from a chloride, or of a silicide or an aluminide. The model also missed our pass mark on published processes for Co, Cu, Ni, Pt, W and four nitrides, with no silicide or aluminide among them. They were listed beforehand, but the model was then changed after runs on closely related cycles, and a few weren't calculated. In rev-vdW-DF2 it grew the metal in 13 of 15 that did (7 if every adsorbate crowds every other, and 4 in RPBE), though two of those were only a Cu precursor's own decomposition. The count stayed at 13 until more of nitrogen's steps were added, which made it 14, but that came after these results had been seen, so the gain is no test. It grew the metal in just 2 of 12 more that had been set aside as poorer tests. It grew a conducting nitride in 2 of 10 that did, and only from 450 °C. Of 28 that gave an oxide, another nitride or nothing, it wrongly grew the conductor in 11 (4 with that crowding), and nothing in 14. With O₂ or O₃ as the only co-reactant, all 12 processes of Co, Cu, Ni and W really gave oxides, but it gave the metal in 7. It was off by a mean 122 K (23% of the absolute temperature; +89 K with its sign) in 11 lowest reported temperatures of growth, most of all on the nitrides, against 79 K for guessing their median. In 11 temperatures of decomposition, many only bounds and none on Cu or Ni, it was off by 264 K (51%; +264 K), or 135 K (26%; +84 K) with graphite, against 66 K. Those figures count as 650 °C the 2 that didn't grow below that, and the 7 that didn't decompose (1 with graphite)."], "members": [{"member": "Co(0001)", "note": "No temperature can be given in rev-vdW-DF2, r²SCAN+rVV10, optB88-vdW and RPBE. With no Hubbard U, rev-vdW-DF2 forms CoO from its elements with a static energy of -1.58 eV, 32% less in size than r²SCAN+rVV10's -2.33, so it may miss an oxide. The precursor's carbon has no sink in the model's main runs, so any that stays shuts the face, and limits the growth by assumption. A lack of deposition by the precursor alone, or a window's upper end, is therefore no sign that it's stable. In the other limit, if its carbon can also become graphite with no barrier, which may be too easy, the precursor alone first goes on depositing at 150 °C in rev-vdW-DF2. Only bare C atoms and chains become graphite, so any other fragments can jam the face, and delay that by over 100 K. Each functional takes free Co(acac)2 at its own lowest spin, with 1 unpaired electron in rev-vdW-DF2, but 3 in r²SCAN+rVV10. On the face they all began from rev-vdW-DF2's spin, so one that favours another may bind it too weakly, by up to several tenths of an eV. Near or below the simulated amounts of C*, DFT's layers rebuild the face or react, so their saturation is unsure, and a real face may go on reacting."}, {"member": "CoSi(100)", "note": "No temperature can be given in r²SCAN+rVV10, optB88-vdW and RPBE. With shared crowding, 648 K. Any metal from the precursor by itself grows at this compound face's rates, though it would soon cover the face, so such growth may be false. The precursor's carbon has no sink in the model's main runs, so any that stays shuts the face, and limits the growth by assumption. A lack of deposition by the precursor alone, or a window's upper end, is therefore no sign that it's stable. In the other limit, if its carbon can also become graphite with no barrier, which may be too easy, the precursor alone still stops up to 650 °C in rev-vdW-DF2. Other residues, or fragments that don't reach bare C, can still shut the face, so that is no sign of stability either. Each functional takes free Co(acac)2 at its own lowest spin, with 1 unpaired electron in rev-vdW-DF2, but 3 in r²SCAN+rVV10. On the face they all began from rev-vdW-DF2's spin, so one that favours another may bind it too weakly, by up to several tenths of an eV.", "rev-vdW-DF2": 773.0}, {"member": "CoSi₂(110)", "note": "No temperature can be given in rev-vdW-DF2, r²SCAN+rVV10, optB88-vdW and RPBE. The precursor's carbon has no sink in the model's main runs, so any that stays shuts the face, and limits the growth by assumption. A lack of deposition by the precursor alone, or a window's upper end, is therefore no sign that it's stable. In the other limit, if its carbon can also become graphite with no barrier, which may be too easy, the precursor alone still stops up to 650 °C in rev-vdW-DF2. Other residues, or fragments that don't reach bare C, can still shut the face, so that is no sign of stability either. Each functional takes free Co(acac)2 at its own lowest spin, with 1 unpaired electron in rev-vdW-DF2, but 3 in r²SCAN+rVV10. On the face they all began from rev-vdW-DF2's spin, so one that favours another may bind it too weakly, by up to several tenths of an eV."}, {"member": "CoSi₂(111)", "note": "No temperature can be given in RPBE. With shared crowding, 773 K. Any metal from the precursor by itself grows at this compound face's rates, though it would soon cover the face, so such growth may be false. The precursor's carbon has no sink in the model's main runs, so any that stays shuts the face, and limits the growth by assumption. A lack of deposition by the precursor alone, or a window's upper end, is therefore no sign that it's stable. In the other limit, if its carbon can also become graphite with no barrier, which may be too easy, the precursor alone still stops up to 650 °C in rev-vdW-DF2. Other residues, or fragments that don't reach bare C, can still shut the face, so that is no sign of stability either. Each functional takes free Co(acac)2 at its own lowest spin, with 1 unpaired electron in rev-vdW-DF2, but 3 in r²SCAN+rVV10. On the face they all began from rev-vdW-DF2's spin, so one that favours another may bind it too weakly, by up to several tenths of an eV. Near or below the simulated amounts of O*, DFT's layers rebuild the face or react, so their saturation is unsure, and a real face may go on reacting.", "rev-vdW-DF2": 748.0, "r²SCAN+rVV10": 823.0, "optB88-vdW": 798.0}]}, {"quantity": "the lowest temperature at which one dose of the precursor by itself leaves a C atom a nm² in broken ligands, in K", "methods_and_checks": ["Our own mean-field simulations of thermal ALD on one face of the film, every 25 °C from 50 to 650 °C, with rate constants from plane-wave DFT: rev-vdW-DF2's structures and vibrations, and each functional's single points. Doses are 10 Pa of the precursor for 2 s and 100 Pa of each co-reactant for 10 s. optB88-vdW is close kin to rev-vdW-DF2, and RPBE has no dispersion, which can give a molecule a false barrier to landing. The model has only the film's own surface and buries free carbon only where a quantity says so, so it can miss the decomposition that ends a real window. It assumes that by-products never return, so that an uphill cycle can run, that a dose of Si or B limits itself, and that just one layer of a compound film can react in a cycle, and mixes freely. It also assumes that H and a co-reactant's own species don't crowd the precursor's, though in DFT's layers they do. Many windows rest on that, so a note gives rev-vdW-DF2's value with shared crowding where it differs. Each cycle has its own list of steps, whose choice can change a carbon-bearing precursor's growth hundreds of times, and decide whether there is any. A full layer can jam, since a step's products need their whole size in it, which can give a false lack of growth. Growth can be very sensitive to those sizes: making one residue 7% smaller cut one cycle's a hundredfold, and giving fragments that differ only in H their own sizes, in place of one, moved some onsets by over 200 K, in several functionals alike. Growth counts as the film's where it's near its composition, the precursor doesn't go on depositing with its residues, and no one foreign solid stays favoured, with over one atom a nm² of its foreign elements on the face, through all the doses (in unlimited growth, the precursor's) of the last cycle, or of most of the last ones where they swing. One usually is after some dose, so a real film may be impure. Growth doesn't count as self-limited where a longer dose of the precursor, or of a co-reactant with Al or Zn, was found to raise the deposit steeply, to several layers. All four functionals put every checked deposition from a halide, a carbonyl or RuO4 too far uphill, by about half of its enthalpy's mean size, so a lack of growth, or etching, may be false even where they agree. This model missed our pass mark against published processes (70% of each outcome right, and temperatures within 50 K, better than guessing their median and 75% in order). So did an earlier version, whose cases guided its changes. It ran at its own doses, on flat faces, and is fitted to no case, but wasn't built blind to any. Growth counted, self-limited or not, at any temperature that the paper tried, unless one foreign solid stayed favoured. The figures are rev-vdW-DF2's. Its new cases are too few for a pass. Of 6 processes that grew the metal, it grew it in 3, but all of those are just old cases with one more dose. In 6 that grew an oxide or a nitride, it grew no metal, but nothing else either. For 7 precursors, its temperatures of decomposition were a mean 219 K from the published ones (42% of the absolute temperature; +162 K with its sign), or 120 K (23%; +40 K) if their carbon can become graphite, against 85 K for guessing their median. Many of the published ones are only upper bounds, and one is disputed. On the old cases, which are no test of the changes, it grew the metal in 19 of the 24 that did (RPBE in 4, and rev-vdW-DF2 in 2 if every adsorbate crowds every other), and wrongly in 3 of the 11 that didn't. It was off by 78 K (16%; +58 K) in 18 lowest reported temperatures of growth, against 47 K for guessing, and by 267 K (50%; +255 K) in 8 of decomposition, or 126 K (24%; +37 K) with graphite, against 86 K. Temperatures outside 50 to 650 °C count as those ends, and without graphite 9 of the 15 precursors didn't decompose below 650 °C. Most of the processes that grew the metal burn the ligands of Ru, Rh or Ir, and none confirms the model's growth from a chloride, or of a silicide or an aluminide. The model also missed our pass mark on published processes for Co, Cu, Ni, Pt, W and four nitrides, with no silicide or aluminide among them. They were listed beforehand, but the model was then changed after runs on closely related cycles, and a few weren't calculated. In rev-vdW-DF2 it grew the metal in 13 of 15 that did (7 if every adsorbate crowds every other, and 4 in RPBE), though two of those were only a Cu precursor's own decomposition. The count stayed at 13 until more of nitrogen's steps were added, which made it 14, but that came after these results had been seen, so the gain is no test. It grew the metal in just 2 of 12 more that had been set aside as poorer tests. It grew a conducting nitride in 2 of 10 that did, and only from 450 °C. Of 28 that gave an oxide, another nitride or nothing, it wrongly grew the conductor in 11 (4 with that crowding), and nothing in 14. With O₂ or O₃ as the only co-reactant, all 12 processes of Co, Cu, Ni and W really gave oxides, but it gave the metal in 7. It was off by a mean 122 K (23% of the absolute temperature; +89 K with its sign) in 11 lowest reported temperatures of growth, most of all on the nitrides, against 79 K for guessing their median. In 11 temperatures of decomposition, many only bounds and none on Cu or Ni, it was off by 264 K (51%; +264 K), or 135 K (26%; +84 K) with graphite, against 66 K. Those figures count as 650 °C the 2 that didn't grow below that, and the 7 that didn't decompose (1 with graphite)."], "members": [{"member": "Co(0001)", "note": "None up to 923 K in RPBE. Perhaps lower in rev-vdW-DF2, r²SCAN+rVV10 and optB88-vdW. With no Hubbard U, rev-vdW-DF2 forms CoO from its elements with a static energy of -1.58 eV, 32% less in size than r²SCAN+rVV10's -2.33, so it may miss an oxide. The precursor's carbon has no sink in the model's main runs, so any that stays shuts the face, and limits the growth by assumption. A lack of deposition by the precursor alone, or a window's upper end, is therefore no sign that it's stable. In the other limit, if its carbon can also become graphite with no barrier, which may be too easy, the precursor alone first goes on depositing at 150 °C in rev-vdW-DF2. Only bare C atoms and chains become graphite, so any other fragments can jam the face, and delay that by over 100 K. Each functional takes free Co(acac)2 at its own lowest spin, with 1 unpaired electron in rev-vdW-DF2, but 3 in r²SCAN+rVV10. On the face they all began from rev-vdW-DF2's spin, so one that favours another may bind it too weakly, by up to several tenths of an eV. Near or below the simulated amounts of C*, DFT's layers rebuild the face or react, so their saturation is unsure, and a real face may go on reacting.", "rev-vdW-DF2": 323.0, "r²SCAN+rVV10": 323.0, "optB88-vdW": 323.0}, {"member": "CoSi(100)", "note": "None up to 923 K in RPBE. Perhaps lower in rev-vdW-DF2, r²SCAN+rVV10 and optB88-vdW. Any metal from the precursor by itself grows at this compound face's rates, though it would soon cover the face, so such growth may be false. The precursor's carbon has no sink in the model's main runs, so any that stays shuts the face, and limits the growth by assumption. A lack of deposition by the precursor alone, or a window's upper end, is therefore no sign that it's stable. In the other limit, if its carbon can also become graphite with no barrier, which may be too easy, the precursor alone still stops up to 650 °C in rev-vdW-DF2. Other residues, or fragments that don't reach bare C, can still shut the face, so that is no sign of stability either. Each functional takes free Co(acac)2 at its own lowest spin, with 1 unpaired electron in rev-vdW-DF2, but 3 in r²SCAN+rVV10. On the face they all began from rev-vdW-DF2's spin, so one that favours another may bind it too weakly, by up to several tenths of an eV.", "rev-vdW-DF2": 323.0, "r²SCAN+rVV10": 323.0, "optB88-vdW": 323.0}, {"member": "CoSi₂(110)", "note": "None up to 923 K in RPBE. Perhaps lower in rev-vdW-DF2, r²SCAN+rVV10 and optB88-vdW. The precursor's carbon has no sink in the model's main runs, so any that stays shuts the face, and limits the growth by assumption. A lack of deposition by the precursor alone, or a window's upper end, is therefore no sign that it's stable. In the other limit, if its carbon can also become graphite with no barrier, which may be too easy, the precursor alone still stops up to 650 °C in rev-vdW-DF2. Other residues, or fragments that don't reach bare C, can still shut the face, so that is no sign of stability either. Each functional takes free Co(acac)2 at its own lowest spin, with 1 unpaired electron in rev-vdW-DF2, but 3 in r²SCAN+rVV10. On the face they all began from rev-vdW-DF2's spin, so one that favours another may bind it too weakly, by up to several tenths of an eV.", "rev-vdW-DF2": 323.0, "r²SCAN+rVV10": 323.0, "optB88-vdW": 323.0}, {"member": "CoSi₂(111)", "note": "None up to 923 K in RPBE. Perhaps lower in rev-vdW-DF2, r²SCAN+rVV10 and optB88-vdW. Any metal from the precursor by itself grows at this compound face's rates, though it would soon cover the face, so such growth may be false. The precursor's carbon has no sink in the model's main runs, so any that stays shuts the face, and limits the growth by assumption. A lack of deposition by the precursor alone, or a window's upper end, is therefore no sign that it's stable. In the other limit, if its carbon can also become graphite with no barrier, which may be too easy, the precursor alone still stops up to 650 °C in rev-vdW-DF2. Other residues, or fragments that don't reach bare C, can still shut the face, so that is no sign of stability either. Each functional takes free Co(acac)2 at its own lowest spin, with 1 unpaired electron in rev-vdW-DF2, but 3 in r²SCAN+rVV10. On the face they all began from rev-vdW-DF2's spin, so one that favours another may bind it too weakly, by up to several tenths of an eV. Near or below the simulated amounts of O*, DFT's layers rebuild the face or react, so their saturation is unsure, and a real face may go on reacting.", "rev-vdW-DF2": 323.0, "r²SCAN+rVV10": 323.0, "optB88-vdW": 323.0}], "agreement": {"margin": 25.0, "all methods": {"on_each_member's_sign": {"agree": 4, "disagree": 0}, "on_each_pair's_order": {"agree": 0, "disagree": 0, "too_close_to_tell": 6}}, "r²SCAN+rVV10 against rev-vdW-DF2": {"on_each_member's_sign": {"agree": 4, "disagree": 0}, "on_each_pair's_order": {"agree": 0, "disagree": 0, "too_close_to_tell": 6}, "mean_difference": 0.0, "mean_absolute_difference_as_percent_of_the_mean_size": 0.0, "mean_absolute_difference_in_changes_between_members_as_percent_of_their_mean_size": null}, "optB88-vdW against rev-vdW-DF2": {"on_each_member's_sign": {"agree": 4, "disagree": 0}, "on_each_pair's_order": {"agree": 0, "disagree": 0, "too_close_to_tell": 6}, "mean_difference": 0.0, "mean_absolute_difference_as_percent_of_the_mean_size": 0.0, "mean_absolute_difference_in_changes_between_members_as_percent_of_their_mean_size": null}}}, {"quantity": "the width of the film's window of self-limited growth up to 400 °C, in K (25 for each temperature in it)", "methods_and_checks": ["Our own mean-field simulations of thermal ALD on one face of the film, every 25 °C from 50 to 650 °C, with rate constants from plane-wave DFT: rev-vdW-DF2's structures and vibrations, and each functional's single points. Doses are 10 Pa of the precursor for 2 s and 100 Pa of each co-reactant for 10 s. optB88-vdW is close kin to rev-vdW-DF2, and RPBE has no dispersion, which can give a molecule a false barrier to landing. The model has only the film's own surface and buries free carbon only where a quantity says so, so it can miss the decomposition that ends a real window. It assumes that by-products never return, so that an uphill cycle can run, that a dose of Si or B limits itself, and that just one layer of a compound film can react in a cycle, and mixes freely. It also assumes that H and a co-reactant's own species don't crowd the precursor's, though in DFT's layers they do. Many windows rest on that, so a note gives rev-vdW-DF2's value with shared crowding where it differs. Each cycle has its own list of steps, whose choice can change a carbon-bearing precursor's growth hundreds of times, and decide whether there is any. A full layer can jam, since a step's products need their whole size in it, which can give a false lack of growth. Growth can be very sensitive to those sizes: making one residue 7% smaller cut one cycle's a hundredfold, and giving fragments that differ only in H their own sizes, in place of one, moved some onsets by over 200 K, in several functionals alike. Growth counts as the film's where it's near its composition, the precursor doesn't go on depositing with its residues, and no one foreign solid stays favoured, with over one atom a nm² of its foreign elements on the face, through all the doses (in unlimited growth, the precursor's) of the last cycle, or of most of the last ones where they swing. One usually is after some dose, so a real film may be impure. Growth doesn't count as self-limited where a longer dose of the precursor, or of a co-reactant with Al or Zn, was found to raise the deposit steeply, to several layers. All four functionals put every checked deposition from a halide, a carbonyl or RuO4 too far uphill, by about half of its enthalpy's mean size, so a lack of growth, or etching, may be false even where they agree. This model missed our pass mark against published processes (70% of each outcome right, and temperatures within 50 K, better than guessing their median and 75% in order). So did an earlier version, whose cases guided its changes. It ran at its own doses, on flat faces, and is fitted to no case, but wasn't built blind to any. Growth counted, self-limited or not, at any temperature that the paper tried, unless one foreign solid stayed favoured. The figures are rev-vdW-DF2's. Its new cases are too few for a pass. Of 6 processes that grew the metal, it grew it in 3, but all of those are just old cases with one more dose. In 6 that grew an oxide or a nitride, it grew no metal, but nothing else either. For 7 precursors, its temperatures of decomposition were a mean 219 K from the published ones (42% of the absolute temperature; +162 K with its sign), or 120 K (23%; +40 K) if their carbon can become graphite, against 85 K for guessing their median. Many of the published ones are only upper bounds, and one is disputed. On the old cases, which are no test of the changes, it grew the metal in 19 of the 24 that did (RPBE in 4, and rev-vdW-DF2 in 2 if every adsorbate crowds every other), and wrongly in 3 of the 11 that didn't. It was off by 78 K (16%; +58 K) in 18 lowest reported temperatures of growth, against 47 K for guessing, and by 267 K (50%; +255 K) in 8 of decomposition, or 126 K (24%; +37 K) with graphite, against 86 K. Temperatures outside 50 to 650 °C count as those ends, and without graphite 9 of the 15 precursors didn't decompose below 650 °C. Most of the processes that grew the metal burn the ligands of Ru, Rh or Ir, and none confirms the model's growth from a chloride, or of a silicide or an aluminide. The model also missed our pass mark on published processes for Co, Cu, Ni, Pt, W and four nitrides, with no silicide or aluminide among them. They were listed beforehand, but the model was then changed after runs on closely related cycles, and a few weren't calculated. In rev-vdW-DF2 it grew the metal in 13 of 15 that did (7 if every adsorbate crowds every other, and 4 in RPBE), though two of those were only a Cu precursor's own decomposition. The count stayed at 13 until more of nitrogen's steps were added, which made it 14, but that came after these results had been seen, so the gain is no test. It grew the metal in just 2 of 12 more that had been set aside as poorer tests. It grew a conducting nitride in 2 of 10 that did, and only from 450 °C. Of 28 that gave an oxide, another nitride or nothing, it wrongly grew the conductor in 11 (4 with that crowding), and nothing in 14. With O₂ or O₃ as the only co-reactant, all 12 processes of Co, Cu, Ni and W really gave oxides, but it gave the metal in 7. It was off by a mean 122 K (23% of the absolute temperature; +89 K with its sign) in 11 lowest reported temperatures of growth, most of all on the nitrides, against 79 K for guessing their median. In 11 temperatures of decomposition, many only bounds and none on Cu or Ni, it was off by 264 K (51%; +264 K), or 135 K (26%; +84 K) with graphite, against 66 K. Those figures count as 650 °C the 2 that didn't grow below that, and the 7 that didn't decompose (1 with graphite)."], "members": [{"member": "Co(0001)", "note": "With no Hubbard U, rev-vdW-DF2 forms CoO from its elements with a static energy of -1.58 eV, 32% less in size than r²SCAN+rVV10's -2.33, so it may miss an oxide. The precursor's carbon has no sink in the model's main runs, so any that stays shuts the face, and limits the growth by assumption. A lack of deposition by the precursor alone, or a window's upper end, is therefore no sign that it's stable. In the other limit, if its carbon can also become graphite with no barrier, which may be too easy, the precursor alone first goes on depositing at 150 °C in rev-vdW-DF2. Only bare C atoms and chains become graphite, so any other fragments can jam the face, and delay that by over 100 K. Each functional takes free Co(acac)2 at its own lowest spin, with 1 unpaired electron in rev-vdW-DF2, but 3 in r²SCAN+rVV10. On the face they all began from rev-vdW-DF2's spin, so one that favours another may bind it too weakly, by up to several tenths of an eV. Near or below the simulated amounts of C*, DFT's layers rebuild the face or react, so their saturation is unsure, and a real face may go on reacting.", "rev-vdW-DF2": 0.0, "r²SCAN+rVV10": 0.0, "optB88-vdW": 0.0, "RPBE": 0.0}, {"member": "CoSi(100)", "note": "Any metal from the precursor by itself grows at this compound face's rates, though it would soon cover the face, so such growth may be false. The precursor's carbon has no sink in the model's main runs, so any that stays shuts the face, and limits the growth by assumption. A lack of deposition by the precursor alone, or a window's upper end, is therefore no sign that it's stable. In the other limit, if its carbon can also become graphite with no barrier, which may be too easy, the precursor alone still stops up to 650 °C in rev-vdW-DF2. Other residues, or fragments that don't reach bare C, can still shut the face, so that is no sign of stability either. Each functional takes free Co(acac)2 at its own lowest spin, with 1 unpaired electron in rev-vdW-DF2, but 3 in r²SCAN+rVV10. On the face they all began from rev-vdW-DF2's spin, so one that favours another may bind it too weakly, by up to several tenths of an eV.", "rev-vdW-DF2": 0.0, "r²SCAN+rVV10": 0.0, "optB88-vdW": 0.0, "RPBE": 0.0}, {"member": "CoSi₂(110)", "note": "The precursor's carbon has no sink in the model's main runs, so any that stays shuts the face, and limits the growth by assumption. A lack of deposition by the precursor alone, or a window's upper end, is therefore no sign that it's stable. In the other limit, if its carbon can also become graphite with no barrier, which may be too easy, the precursor alone still stops up to 650 °C in rev-vdW-DF2. Other residues, or fragments that don't reach bare C, can still shut the face, so that is no sign of stability either. Each functional takes free Co(acac)2 at its own lowest spin, with 1 unpaired electron in rev-vdW-DF2, but 3 in r²SCAN+rVV10. On the face they all began from rev-vdW-DF2's spin, so one that favours another may bind it too weakly, by up to several tenths of an eV.", "rev-vdW-DF2": 0.0, "r²SCAN+rVV10": 0.0, "optB88-vdW": 0.0, "RPBE": 0.0}, {"member": "CoSi₂(111)", "note": "Any metal from the precursor by itself grows at this compound face's rates, though it would soon cover the face, so such growth may be false. The precursor's carbon has no sink in the model's main runs, so any that stays shuts the face, and limits the growth by assumption. A lack of deposition by the precursor alone, or a window's upper end, is therefore no sign that it's stable. In the other limit, if its carbon can also become graphite with no barrier, which may be too easy, the precursor alone still stops up to 650 °C in rev-vdW-DF2. Other residues, or fragments that don't reach bare C, can still shut the face, so that is no sign of stability either. Each functional takes free Co(acac)2 at its own lowest spin, with 1 unpaired electron in rev-vdW-DF2, but 3 in r²SCAN+rVV10. On the face they all began from rev-vdW-DF2's spin, so one that favours another may bind it too weakly, by up to several tenths of an eV. Near or below the simulated amounts of O*, DFT's layers rebuild the face or react, so their saturation is unsure, and a real face may go on reacting.", "rev-vdW-DF2": 0.0, "r²SCAN+rVV10": 0.0, "optB88-vdW": 0.0, "RPBE": 0.0}], "agreement": {"margin": 25.0, "all methods but RPBE": {"on_each_member's_sign": {"agree": 0, "disagree": 0, "too_close_to_tell": 4}, "on_each_pair's_order": {"agree": 0, "disagree": 0, "too_close_to_tell": 6}}, "all methods": {"on_each_member's_sign": {"agree": 0, "disagree": 0, "too_close_to_tell": 4}, "on_each_pair's_order": {"agree": 0, "disagree": 0, "too_close_to_tell": 6}}, "r²SCAN+rVV10 against rev-vdW-DF2": {"on_each_member's_sign": {"agree": 0, "disagree": 0, "too_close_to_tell": 4}, "on_each_pair's_order": {"agree": 0, "disagree": 0, "too_close_to_tell": 6}, "mean_difference": 0.0, "mean_absolute_difference_as_percent_of_the_mean_size": null, "mean_absolute_difference_in_changes_between_members_as_percent_of_their_mean_size": null}, "optB88-vdW against rev-vdW-DF2": {"on_each_member's_sign": {"agree": 0, "disagree": 0, "too_close_to_tell": 4}, "on_each_pair's_order": {"agree": 0, "disagree": 0, "too_close_to_tell": 6}, "mean_difference": 0.0, "mean_absolute_difference_as_percent_of_the_mean_size": null, "mean_absolute_difference_in_changes_between_members_as_percent_of_their_mean_size": null}, "RPBE against rev-vdW-DF2": {"on_each_member's_sign": {"agree": 0, "disagree": 0, "too_close_to_tell": 4}, "on_each_pair's_order": {"agree": 0, "disagree": 0, "too_close_to_tell": 6}, "mean_difference": 0.0, "mean_absolute_difference_as_percent_of_the_mean_size": null, "mean_absolute_difference_in_changes_between_members_as_percent_of_their_mean_size": null}}}]}